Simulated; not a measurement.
{"material": "amorphous As₃₂Ge₁₈Se₅₀", "family": "chalcogenide glasses", "design": {"Ge": 18, "As": 32, "Sb": 0, "Si": 0, "Ga": 0, "chalcogens": {"Se": 100}}, "nominal_atomic_percent": {"As": 32, "Ge": 18, "Se": 50.0}, "method": "One small cell of this glass, which a learned potential quenched from the melt. r²SCAN-D3 in the DFT code relaxed the atoms without spin, in a cell whose volume the potential had set, and HSE06 was run on the result. A gap lies between a cell's highest filled and lowest empty levels at Γ. The gap without tail states leaves about four orbitals per hundred atoms out of each band. The formation energy is from the elements' crystals, with no correction. The quench is many orders of magnitude faster than any real melt's, and the glass has no hydrogen or pores, so a deposited film may be denser or lighter. This composition may crystallise or unmix when it is really melted. In tests r²SCAN-D3 lowered the potential's resting cells by 20 to 75 meV/atom, so the potential's structures are approximate.", "check_against_measurements": "None of these values has been checked against measurements.", "atoms_in_the_cell": {"As": 26, "Ge": 15, "Se": 41}, "shows_crystalline_order": false, "formation_energy_ev_per_atom": -0.078, "r2scan_gap_ev": 0.91, "r2scan_gap_without_tail_states_ev": 1.574, "hse06_gap_ev": 1.305, "hse06_gap_without_tail_states_ev": 2.055, "relaxation": {"converged": true, "steps": 19, "energy_change_ev": -2.39, "largest_force_left_ev_per_angstrom": 0.05}, "structure_from_the_learned_potential": {"cubic_cell_side_angstrom": 13.503, "positions_angstrom": {"As": [[11.836, 6.861, 2.913], [8.175, 9.043, 3.052], [3.913, 4.631, 13.255], [13.115, 5.347, 1.362], [7.849, 2.613, 11.822], [1.885, 1.882, 8.581], [13.213, 12.585, 3.788], [10.33, 10.17, 3.696], [3.434, 10.523, 2.054], [0.847, 3.985, 9.398], [13.327, 1.526, 7.217], [2.408, 8.447, 7.975], [4.612, 8.314, 2.429], [2.832, 3.143, 6.673], [8.687, 8.451, 6.587], [3.831, 6.426, 8.497], [0.833, 2.649, 5.272], [6.411, 3.871, 4.393], [9.579, 12.559, 3.365], [1.862, 5.228, 7.527], [10.352, 1.41, 9.299], [7.657, 4.838, 12.971], [8.731, 1.236, 0.264], [2.997, 9.946, 13.15], [1.743, 0.609, 4.126], [12.905, 6.243, 5.106]], "Ge": [[7.101, 0.524, 8.248], [8.838, 8.083, 10.062], [7.309, 3.049, 6.536], [6.966, 9.533, 13.112], [10.919, 12.281, 1.319], [3.911, 1.564, 12.623], [7.342, 6.491, 7.42], [12.083, 2.923, 11.942], [4.398, 11.902, 12.479], [9.799, 4.693, 0.753], [0.888, 10.08, 10.367], [12.335, 8.42, 8.479], [4.779, 0.194, 6.006], [5.919, 1.002, 2.836], [2.219, 7.564, 2.541]], "Se": [[6.244, 10.942, 11.314], [7.888, 2.342, 3.18], [5.522, 0.252, 0.411], [2.459, 12.847, 5.991], [0.823, 7.666, 9.789], [2.512, 2.789, 0.564], [9.055, 8.606, 12.38], [9.755, 12.779, 12.835], [8.91, 4.733, 6.932], [13.031, 13.333, 1.501], [8.416, 9.856, 8.537], [9.91, 5.407, 3.032], [2.989, 10.408, 9.285], [7.109, 9.579, 5.157], [6.009, 2.65, 8.482], [5.158, 6.254, 6.46], [10.768, 6.853, 9.322], [12.385, 3.617, 8.018], [10.792, 2.438, 0.758], [11.532, 5.888, 13.111], [8.567, 13.389, 9.99], [5.556, 12.32, 7.894], [9.817, 3.439, 10.672], [1.72, 6.086, 4.335], [5.953, 4.248, 1.03], [12.17, 0.751, 10.73], [1.252, 6.882, 0.479], [0.779, 10.714, 12.649], [4.417, 2.59, 3.802], [8.477, 0.984, 6.381], [7.282, 10.804, 1.64], [5.334, 7.814, 0.162], [1.39, 9.757, 3.028], [12.355, 10.669, 9.279], [4.548, 3.414, 11.252], [5.773, 12.525, 4.089], [12.753, 8.466, 6.1], [7.026, 6.557, 9.785], [11.267, 0.192, 4.699], [3.098, 13.39, 11.174], [11.242, 9.943, 1.483]]}}, "structure_relaxed_by_dft": {"cubic_cell_side_angstrom": 13.503, "positions_angstrom": {"As": [[11.923, 7.057, 2.956], [8.062, 9.134, 3.063], [3.976, 4.539, 13.117], [13.099, 5.454, 1.454], [7.971, 2.591, 11.896], [2.052, 1.67, 8.581], [13.101, 12.4, 3.762], [10.26, 10.123, 3.687], [3.128, 10.554, 1.831], [1.078, 3.87, 9.284], [0.063, 1.303, 7.17], [2.358, 7.555, 7.989], [4.591, 8.554, 2.322], [3.378, 2.394, 6.531], [8.7, 8.619, 6.485], [4.051, 5.889, 8.672], [1.272, 2.206, 5.173], [6.56, 4.364, 4.387], [9.572, 12.543, 3.483], [2.104, 5.129, 7.43], [10.497, 1.365, 9.27], [7.768, 4.83, 12.924], [8.746, 1.345, 0.433], [2.711, 9.702, 13.009], [1.779, 0.019, 4.152], [13.032, 6.232, 5.06]], "Ge": [[7.145, 0.747, 8.215], [8.85, 8.413, 10.011], [7.312, 3.347, 6.49], [6.933, 9.677, 13.103], [10.829, 12.265, 1.363], [3.646, 1.315, 12.661], [7.416, 6.714, 7.479], [12.141, 2.832, 11.928], [4.086, 11.667, 12.281], [9.839, 4.757, 0.872], [0.902, 10.127, 10.222], [12.388, 8.321, 8.488], [4.198, 0.053, 6.284], [5.815, 1.508, 2.766], [2.305, 7.518, 2.509]], "Se": [[6.09, 10.846, 11.239], [8.067, 2.84, 3.303], [5.041, 13.301, 0.348], [2.168, 12.256, 6.193], [0.788, 7.555, 9.859], [2.575, 2.865, 0.659], [9.12, 8.977, 12.312], [9.619, 12.867, 12.916], [8.978, 5.001, 6.928], [12.987, 13.251, 1.5], [8.682, 10.127, 8.369], [10.021, 5.516, 3.138], [2.874, 10.616, 9.277], [7.005, 9.728, 5.178], [6.193, 2.913, 8.557], [5.229, 6.307, 6.596], [10.68, 6.965, 9.39], [12.595, 3.439, 7.945], [10.851, 2.521, 0.782], [11.53, 5.977, 13.18], [8.598, 13.473, 9.94], [5.458, 12.614, 8.107], [9.939, 3.4, 10.702], [1.794, 5.924, 4.225], [6.037, 4.164, 0.962], [12.203, 0.616, 10.737], [1.298, 6.829, 0.451], [0.529, 10.573, 12.504], [4.457, 3.377, 3.815], [8.37, 1.231, 6.245], [7.154, 10.92, 1.648], [5.455, 7.856, 0.153], [1.433, 9.585, 3.244], [12.308, 10.585, 9.126], [4.447, 3.081, 11.266], [5.347, 13.095, 4.284], [12.889, 8.432, 6.154], [7.045, 6.915, 9.829], [11.274, 0.097, 4.774], [2.775, 13.259, 11.11], [11.166, 9.912, 1.467]]}}, "run_times": ["a learned potential's quench at 0.5 K/ps in LAMMPS, 4 melts to a run, 4 runs (400 atoms): 5,649 to 5,680 s each on 4 vCPUs (AMD EPYC).", "a learned potential's quench of 6 small cells in LAMMPS (82 atoms): 491 s on 4 vCPUs (AMD EPYC).", "r²SCAN-D3 relaxation, 6 runs (80 to 82 atoms): 139 to 354 s each on 16 vCPUs (AMD EPYC, Intel Xeon).", "r²SCAN-D3 single point, 6 runs (80 to 82 atoms): 11 to 24 s each on 16 vCPUs (AMD EPYC, Intel Xeon).", "HSE06 single point, 6 runs (80 to 82 atoms): 30 to 77 s each on 16 vCPUs (AMD EPYC, Intel Xeon)."]}